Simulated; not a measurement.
{"formula": "RaSiN2", "space_group": "Cmce", "property": "band gap", "method": {"name": "HSE06, without phonons or spin–orbit coupling, but for the values that name the coupling", "program": "dft", "known_error": "In our tests on 150 semiconductors to which it gave 1 to 4 eV, HSE06 missed the measured gap by 0.3 eV on average, and was up to about 1 eV too narrow in ionic ones."}, "notes": ["HSE06's band edges were sought on its k-mesh, at points where the ground state's bands lie at or near their edges, and where its own levels pointed to a narrower gap. So a place that symmetry doesn't fix is usually taken from those bands, and is only rough.", "The change that spin–orbit coupling makes to the gap is from HSE06 made self-consistent with it.", "Coordinates of k are in the reciprocal axes of the conventional cell.", "The remaining notes are on the crystal's structure and ground state.", "Nearly all the compounds of Ra from which the hull is built are copies of like elements' compounds, so a missing competing phase is likelier than usual."], "structure": {"cell": {"a": 5.674, "b": 11.75, "c": 7.762}, "sites": [["Ra", "8f", 0, 0.1615, 0.0629], ["Si", "8f", 0, 0.0453, 0.6398], ["N", "8e", 0.25, 0.4133, 0.25], ["N", "8f", 0, 0.0998, 0.4264]], "relaxed_in": "r²SCAN", "starting_structure": "a guess, made by putting other elements into another crystal's structure, with its cell estimated from like compounds, by learned potentials and a fit to DFT's volumes"}, "values": {"band_gap_eV": 3.81, "gap_type": "indirect", "valence_top_at": "zone-boundary point k = (0, 1, 0)", "conduction_bottom_at": "Γ", "least_direct_gap_eV": 3.91, "least_direct_gap_at": "near k = (0, 0, 0.07)", "band_gap_with_spin_orbit_eV": 3.82, "least_direct_gap_with_spin_orbit_eV": 3.92}, "ground_state": {"method": "r²SCAN", "program": "dft", "energy_above_hull_meV_per_atom": 0, "band_gap_eV": 3.24, "band_gap_with_spin_orbit_eV": 3.26, "magnetic_order": "none"}, "run_times": {"this_property": ["HSE06 single point with band energies, 2 runs (16 atoms): 12 s (3×3×3 k-mesh, bands at 2 k-points) and 17 s (32 k-points, bands at 3 k-points) on 16 vCPUs (Intel Xeon).", "HSE06+SOC single point with band energies (16 atoms, 3×3×3 k-mesh, bands at 2 k-points): 28 min on 16 vCPUs (Intel Xeon).", "Together these used 7.7 vCPU-hours."]}}